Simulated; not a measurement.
{"series": "Interstitial H at the basal ⟨a⟩ edge dislocation in hcp elements", "what_changes": "the host", "about": "These values are gathered from the members' own records, and the series may have further members that aren't given here. A pair of members is compared in the methods that have both. The methods disagree on it if two put it in opposite orders, each by more than any stated margin, and it's otherwise too close to tell if one is within that margin. Signs are counted likewise. A percentage is null where the mean size is within the margin. Agreement between methods doesn't show that they're right.", "quantities": [{"quantity": "the binding energy at the best place found, in eV (positive for attraction)", "methods_and_checks": ["Plane-wave PAW DFT, on periodic arrays of dislocations 1 to 4 nm apart. PBEsol relaxed the structures, or RPBE those of Fe, Co and Ni, and the other methods are single points. This kind of calculation narrowly missed its check against measurements. r²SCAN gave 9 of 13 bindings within a factor of 1.5 (median error 18%), while H in Al, N in Fe, O in Ta and Ag in Al were 36 to 70% too weak. Differences between like cases had 13 of 16 signs right, but a median error of 53%, where 50% was allowed. That covers only the hosts Al, Fe, Ni, Cu, Ag, Ta and W."], "members": [{"member": "Co", "note": "Its record lists doubts.", "RPBE": 0.05, "r²SCAN": 0.04}, {"member": "Ru"}]}]}